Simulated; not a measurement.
{"material": "R-3m PdCoO₂(0001) on P6₃/mmc WSe₂(0001)", "family": "metals on semiconductors and insulators", "design": {"substrate": "WSe2", "film": "PdCoO2", "fit": 1}, "method": "One abrupt interface between two stoichiometric slabs in vacuum, at 0 K, with the film strained to the substrate. Indices are on the axes of each space group's standard setting. Each crystal was relaxed beforehand in r²SCAN+rVV10 in VASP. The learned potential PET-MAD ranked its faces and endings, and with D3 chose the arrangement, and but for magnetic metals and some other magnets set the film's thinning and inner displacements and each slab's far face, which DFT holds as they are. r²SCAN+rVV10 in our DFT code (PAW, 480 eV, dipole correction) relaxed up to 6 Å on each side of the interface, and the same atoms of each slab alone, for up to three pairs of endings. The values are those of the pair with the highest work of separation less the cost of its two cuts, which is the potential's less what the bare slabs gain in DFT. Band edges are those of the unstrained bulk crystals in HSE06, plus any spin–orbit shift from r²SCAN in VASP, lined up by the atoms' potentials in each slab's middle, and followed to the interface along any field there.", "check_against_measurements": {"summary": "The barriers were compared with published measurements on 249 pairs, whatever face was measured and with a pair's two barriers related by its measured gap, and were 0.45 eV off for electrons and 0.53 for holes (root mean square), with the largest misses on wide gaps. Their differences between two substrates under one metal beat predicting none, though for electrons only narrowly without the gaps of over 5 eV, but those between two metals on one substrate didn't: they were 0.44 eV off against 0.38, though 70% of those measured at 0.2 eV or more had the right sign. The works were compared with those of 62 pairs, mostly from liquid drops on ceramics or glass and then raised by 28% (the median by which the solid metals' calculated surface energies exceed their liquids' measured surface tensions), and were 0.76 J/m² too high on average, most of all on nitrides, SiC and diamond, and their differences were worse than predicting none (1.04 against 0.54 J/m²). The dipole is unchecked. Where two metals' barriers were calculated to differ by 0.65 eV or more, the measured difference was typically a third of that, so a ranking of metals is the calculation's, and may not hold in real contacts. The 25 electron barriers that were calculated at 0.6 eV or less, with 1.5 eV or more for holes, were 0.5 eV too low on average. About a fifth of the library was added after this comparison: most of its magnets, ordered alloys and semimetals, every crystal of over 24 atoms, and those with Pr, Nd or a noble gas. Eleven electron barriers with those metals, seven of them Cr's, were then 0.77 eV off, or 0.43 without Cr on BN, which was 2.2 eV too low. Three more were stopped unfinished.", "properties": {"electron barrier": {"bar": "missed, with an error in a change of substrate of 0.63 eV, against a bar of 0.40 and 1.31 for predicting no change", "least_change_taken_as_resolved": "0.65 eV"}, "hole barrier": {"bar": "missed, with an error in a change of substrate of 0.80 eV, against a bar of 0.40 and 1.71 for predicting no change", "least_change_taken_as_resolved": "0.8 eV"}}, "failed": {"a barrier's change between two metals on one substrate": "an error of 0.44 eV, against a bar of 0.40 and 0.38 for predicting no change", "work of separation": "an error in a change of 1.04 J/m², against a bar of 0.45 and 0.54 for predicting no change"}}, "known_limit": "Against measurements of liquid metals on crystals with a gap, this method's works of separation did worse than predicting no change. They are those of ideal, clean faces, and can be many times the measured ones, above all on diamond, SiC and nitrides.", "warnings": ["Nothing tests how far the two crystals would react in time, or whether this interface could be grown. Other faces, endings or oxygen contents can give very different values."], "substrate": {"formula": "WSe2", "space_group": "P6_3/mmc", "lattice_lengths_A": [3.299, 3.299, 13.083], "face": "(0001)", "cells_in_the_ending": 1, "outer_planes_before_relaxing": "Se, W at 1.7 Å", "on_the_relaxed_bare_face": "each element's outermost atom lies at a depth of 0.0 Å for Se and 1.7 Å for W", "hse06_gap_eV": 1.42, "r2scan_rvv10_gap_without_spin_orbit_coupling_eV": 1.12, "spin_orbit_coupling_included": true, "bare_ionisation_energy_eV": 5.12, "bare_electron_affinity_eV": 3.7}, "film": {"formula": "PdCoO2", "space_group": "R-3m", "lattice_lengths_A": [2.817, 2.817, 17.74], "face": "(0001)", "cells_in_the_ending": 1, "outer_planes_before_relaxing": "Pd, O at 2.0 Å, Co at 3.0 Å", "on_the_relaxed_bare_face": "each element's outermost atom lies at a depth of 0.0 Å for Pd, 2.0 Å for O and 3.0 Å for Co", "note": "The lattice lengths are the unstrained crystal's, and the bare levels the strained film's.", "bare_work_function_eV": 4.42}, "fit": "4 cells of PdCoO₂(0001) on 3 of WSe₂(0001), with [11-20] along [1-100], in 28.3 Å² and 68 atoms; the film is strained by +1.4% and +1.4% in the plane and −0.3% along its normal", "values": {"electron_barrier_eV": 0.52, "hole_barrier_eV": 0.9, "work_of_separation_J_per_m2": 1.96, "shortest_distance_across_A": 2.42, "interface_dipole_eV": 0.21}, "standard_errors": {}, "definitions": {"electron_barrier_eV": "The substrate's conduction edge less the Fermi level.", "hole_barrier_eV": "The Fermi level less the substrate's valence edge.", "work_of_separation_J_per_m2": "The energy to part the interface into two relaxed slabs, with the film still strained.", "shortest_distance_across_A": "The shortest distance between an atom of the substrate and one of the film.", "interface_dipole_eV": "How far joining raises the film's levels against the substrate's, from where a common vacuum level puts them."}, "search": ["the learned potential PET-MAD, with D3's dispersion, relaxed 32 placings of 2 pairs of endings, and has a work of separation of 2.11 J/m² for this one", "WSe₂ ends, before relaxing and in one cell of its face, in Se, W at 1.7 Å", "PdCoO₂ ends, before relaxing and in one cell of its face, in Pd, O at 2.0 Å, Co at 3.0 Å"], "other_endings": [], "bonding": "shortest distance across 2.42 Å (Pd–Se, the film's atom first); contacts within 1.17 times their covalent radii and 0.7 Å of both atoms' shortest: Pd–Se 21.2 per nm² at 2.42–2.92 Å", "structure": {"cell_A": [[0.0, 5.715, 0.0], [-4.949, -2.857, 0.0], [0.0, 0.0, 50.4]], "symbols": "Se W Se Se W Se Se W Se Se W Se Se W Se Se W Se Se W Se Se W Se Se W Se Se W Se Se W Se Se W Se O Co O Pd O Co O Pd O Co O Pd O Co O Pd O Co O Pd O Co O Pd O Co O Pd O Co O Pd", "substrate_atoms": 36, "positions_from_the_learned_potential_A": [[-1.64, 0.95, 7.63], [-3.3, 1.9, 9.29], [-1.65, 0.95, 10.95], [-3.3, 1.9, 14.27], [-1.65, 0.95, 15.93], [-3.3, 1.9, 17.6], [-1.65, 0.95, 20.81], [-3.3, 1.9, 22.47], [-1.65, 0.95, 24.14], [-3.31, 1.9, 27.44], [-1.66, 0.95, 29.1], [-3.32, 1.9, 30.77], [-3.29, 3.8, 7.63], [-4.95, -0.96, 9.29], [-3.3, 3.8, 10.95], [-0.0, 1.9, 14.27], [-3.3, -1.9, 15.93], [-0.0, 1.9, 17.6], [-3.3, -1.9, 20.81], [-0.0, 1.9, 22.47], [-3.3, -1.9, 24.14], [-0.01, 1.9, 27.44], [-3.31, -1.91, 29.1], [-0.0, 1.9, 30.77], [-4.94, 0.95, 7.63], [-1.65, 4.76, 9.29], [-4.95, 0.95, 10.95], [-1.65, 4.76, 14.27], [-0.0, 3.81, 15.93], [-1.65, 4.76, 17.6], [-0.0, 3.81, 20.81], [-1.65, 4.76, 22.47], [-0.0, 3.81, 24.14], [-1.66, -0.95, 27.44], [-0.01, 3.81, 29.1], [-1.66, -0.95, 30.77], [-0.84, 1.43, 42.77], [-1.67, 2.86, 41.93], [-2.49, -1.43, 40.96], [-2.49, -1.43, 38.99], [-2.49, -1.43, 36.99], [-0.84, 1.43, 36.06], [-1.67, 2.86, 35.13], [-1.66, 2.86, 33.05], [-0.84, 4.28, 42.77], [-1.67, -0.0, 41.93], [-2.49, 1.43, 40.96], [-2.49, 1.43, 38.99], [-2.49, 1.42, 36.99], [-0.84, 4.28, 36.06], [-1.67, 0.01, 35.11], [-1.66, -0.14, 33.07], [-3.32, -0.0, 42.77], [-4.14, 1.43, 41.93], [-0.01, -0.0, 40.96], [-0.02, -0.0, 38.99], [-0.02, -0.0, 36.99], [-3.32, -0.0, 36.05], [-4.15, 1.42, 35.11], [-4.01, 1.5, 33.07], [-3.32, 2.86, 42.77], [-4.14, -1.43, 41.93], [-0.01, 2.86, 40.96], [-0.02, 2.86, 38.99], [-0.01, 2.86, 36.99], [-3.31, 2.85, 36.06], [-4.13, -1.43, 35.11], [-4.26, -1.36, 33.07]], "relaxed_positions_A": [[-1.64, 0.95, 7.63], [-3.3, 1.9, 9.29], [-1.65, 0.95, 10.95], [-3.3, 1.9, 14.27], [-1.65, 0.95, 15.93], [-3.3, 1.9, 17.6], [-1.65, 0.95, 20.81], [-3.3, 1.9, 22.47], [-1.65, 0.95, 24.14], [-3.31, 1.9, 27.42], [-1.66, 0.94, 29.08], [-3.3, 1.91, 30.77], [-3.29, 3.8, 7.63], [-4.95, -0.96, 9.29], [-3.3, 3.8, 10.95], [0.0, 1.9, 14.27], [-3.3, -1.9, 15.93], [0.0, 1.9, 17.6], [-3.3, -1.9, 20.81], [0.0, 1.9, 22.47], [-3.3, -1.9, 24.14], [-0.01, 1.9, 27.42], [-3.31, -1.91, 29.08], [-0.01, 1.9, 30.76], [-4.94, 0.95, 7.63], [-1.65, 4.76, 9.29], [-4.95, 0.95, 10.95], [-1.65, 4.76, 14.27], [0.0, 3.81, 15.93], [-1.65, 4.76, 17.6], [0.0, 3.81, 20.81], [-1.65, 4.76, 22.47], [0.0, 3.81, 24.14], [-1.66, -0.96, 27.42], [-0.0, 3.81, 29.08], [-1.66, -0.97, 30.77], [-0.84, 1.43, 42.76], [-1.67, 2.86, 41.91], [-2.49, -1.43, 40.94], [-2.49, -1.43, 38.97], [-2.49, -1.43, 36.98], [-0.84, 1.44, 36.04], [-1.67, 2.86, 35.1], [-1.67, 2.86, 32.97], [-0.84, 4.29, 42.76], [-1.67, 0.0, 41.91], [-2.49, 1.43, 40.94], [-2.49, 1.43, 38.97], [-2.49, 1.43, 36.98], [-0.85, 4.28, 36.04], [-1.67, 0.0, 35.09], [-1.67, -0.16, 33.05], [-3.32, 0.0, 42.76], [-4.14, 1.43, 41.91], [-0.02, 0.0, 40.94], [-0.02, 0.0, 38.97], [-0.02, 0.0, 36.98], [-3.32, -0.0, 36.04], [-4.14, 1.43, 35.09], [-4.0, 1.51, 33.05], [-3.32, 2.86, 42.76], [-4.14, -1.43, 41.91], [-0.02, 2.86, 40.94], [-0.02, 2.86, 38.97], [-0.02, 2.86, 36.98], [-3.31, 2.85, 36.04], [-4.14, -1.43, 35.09], [-4.28, -1.35, 33.05]], "largest_force_eV_per_A": 0.022}, "run_times": ["structure search with the learned potential PET-MAD and D3 (68 atoms): 103 s on 16 vCPUs (Intel Xeon).", "r²SCAN+rVV10 potentials and edges of a bulk crystal in our DFT code (6 atoms): 6 s on 16 vCPUs (AMD EPYC).", "HSE06 band edges of a bulk crystal in our DFT code (6 atoms): 15 s on 16 vCPUs (AMD EPYC).", "r²SCAN+rVV10 relaxation of a slab in our DFT code, 3 runs (32 to 68 atoms): 27 to 221 s each on 16 vCPUs (AMD EPYC).", "r²SCAN+rVV10 single point of a slab in our DFT code, 3 runs (32 to 68 atoms): 38 to 250 s each on 16 vCPUs (AMD EPYC)."]}